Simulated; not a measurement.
{"formula": "Ca3P2S8", "space_group": "P-3m1", "property": "elastic stiffness", "method": {"name": "r²SCAN, from the stresses under small strains with the atoms relaxed, at 0 K", "program": "dft", "known_error": "In our tests of r²SCAN on semiconductors and insulators without moments, the bulk modulus was typically 6% from the measured one (167 crystals), and the shear modulus 4%, mostly too high (57)."}, "notes": ["The remaining notes are on the crystal's structure and ground state.", "The gap in r²SCAN is typically 20 to 30% too narrow, by our tests."], "caution": "Some of these results are doubtful; see the notes after them.", "structure": {"cell": {"a": 6.496, "c": 7.945}, "sites": [["Ca", "1a", 0, 0, 0], ["Ca", "2d", "1/3", "2/3", 0.3892], ["P", "2d", "1/3", "2/3", 0.7971], ["S", "2d", "1/3", "2/3", 0.0472], ["S", "6i", 0.1672, 0.8328, 0.6949]], "relaxed_in": "r²SCAN", "starting_structure": "a guess, made by putting other elements into another crystal's structure, and relaxing or resizing it with learned potentials"}, "values": {"bulk_modulus_GPa": null, "shear_modulus_GPa": null, "young_modulus_GPa": null, "poisson_ratio": null, "elastically_stable": null, "elastic_constants_GPa": null, "density_g_per_cm3": 2.51}, "ground_state": {"method": "r²SCAN", "program": "dft", "energy_above_hull_meV_per_atom": 125, "magnetic_order": "none"}, "notes_on_the_results": {"notes": ["A strain of about 1% moves atoms by up to 0.72 Å, and that cell ends about 39 meV per atom below the relaxed crystal. So the crystal is unstable, or only a small barrier keeps it from a lower structure, and there are no reliable elastic constants. Atoms of the site S1, counting that element's sites in the structure's order, move furthest, one of them roughly along [1−10], under the strain ε₁ = +0.3%, ε₂ = +0.8%, ε₆ = +0.9% (x along a and y in the plane of a and b).", "A linear fit to the stresses all the same gives, in GPa, C₁₁ = −95.2, C₁₂ = 108, C₁₃ = 52.0, C₃₃ = 67.3, C₄₄ = −41.6, C₁₄ = −77.9 (atoms relaxed under strains of about 1%, x along a and y in the plane of a and b). By those the crystal would be mechanically unstable, but such a fit can't show that it is. These numbers may be far off, and don't count as results.", "That fit includes the lower structure's stress, so its numbers aren't this crystal's."]}, "run_times": {"this_property": ["r²SCAN relaxation in a fixed cell for the elastic constants, 4 runs (13 atoms, 100 k-points): from 11 s (8 steps) to 32 s (9 steps) on 16 vCPUs, summing to 74 s."]}}